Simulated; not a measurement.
{"title": "Na dissolved in Ta₄N₅", "series": ["Guests in Ta₄N₅, between the sites", "Guests in Ta₄N₅, on the Ta site", "Na in conducting nitrides, between the sites", "Na in conducting nitrides, on a metal's site"], "method": "Plane-wave PAW DFT in our DFT code, in a neutral periodic cell of the ideal crystal, of fixed size, at 0 K, with no zero-point energy or spin–orbit coupling. The learned potential PET-MAD-S 1.6 proposed starting structures, and gives none of the values. r²SCAN relaxed them with quicker settings: a 2×2×2 k-mesh, a smearing of 0.2 eV, coarser grids, larger cores for a host's late metals, and plane waves that fade out around 390 eV. r²SCAN's energies are single points at those structures, on a 5×5×5 mesh (interpolated from a coarser one) with that cutoff at 510 eV and a search for lower electronic and magnetic states, and are extrapolated from a smearing of 0.1 eV to none. PBEsol, RPBE and optB86b-vdW gave single points on the coarse mesh, with spin only where r²SCAN has moments and with those structures stretched to each one's own lattice, and take r²SCAN's correction for the mesh. Tantalum has 13 valence electrons.", "definitions": "A solution energy is that of putting one guest atom in the crystal, and is positive where that costs energy. The guest comes from body-centred cubic Na. A removed host atom goes to a reservoir at either of two limits. Each is where the host meets that pure element (body-centred cubic Ta; N₂ gas) or, if that comes first, where the other element's vacancies cost nothing. Each method has its own limits, which are named as in r²SCAN. These are outer bounds, which ignore antisites, the host's other compounds and any that the guest would form. A relaxation volume is by how much the defect would swell the crystal at a fixed shape (which the bulk modulus also assumes), from the cell's pressure. The strain energy is roughly what that swelling would take off the solution energy, and hasn't been taken off. A route's highest saddle includes the making of any vacancy, and so is its activation energy in equilibrium, along its easiest direction. Routes and sites that aren't listed aren't compared, and may be lower.", "known_errors": "These solution energies haven't been checked against measurements. Interstitials' barriers in compounds haven't been checked against measurements. In tests, a final mesh 1.6 times as dense moved 9 solution energies by 0.03 eV on average (0.9% of their size, and 0.06 eV at most). Cells of twice the size moved 15 solution energies by 0.05 eV on average (1.4% of their size, and 0.19 eV at most). VASP in our DFT code's place moved 9 solution energies by 0.01 eV on average (0.3% of their size, and 0.03 eV at most).", "doubts": ["Some of these results are doubtful; see the notes after them."], "host": {"name": "Ta₄N₅", "structure": "rock salt with ordered vacancies on a fifth of the metal sites", "space_group": "I4/m (87)", "r²SCAN lattice constants, Å": [6.864, 6.864, 4.267], "r²SCAN bulk modulus, GPa": 311, "supercell": "135 sites, at least 12.6 Å from their images", "formation energy, eV per atom": {"r²SCAN": -1.26, "PBEsol": -1.26, "RPBE": -0.89, "optB86b-vdW": -1.26}, "r²SCAN mean Bader charges, e": {"Ta": 2.19, "N": -1.75}, "r²SCAN chemical potentials, in eV from the pure elements'": {"Ta-rich": {"Ta": 0.0, "N": -2.27}, "N-rich (where Ta vacancies cost nothing)": {"Ta": -1.96, "N": -0.7}}}, "sites": {"on the Ta site": {"solution energy, eV": {"against pure Ta": {"r²SCAN": 1.46, "PBEsol": 2.4, "RPBE": 1.8, "optB86b-vdW": 2.01}, "Ta-rich": {"r²SCAN": 1.46, "PBEsol": 2.4, "RPBE": 1.8, "optB86b-vdW": 2.01}, "N-rich (where Ta vacancies cost nothing)": {"r²SCAN": -0.5, "PBEsol": -0.44, "RPBE": 0.03, "optB86b-vdW": -0.55}}, "agreement": "r²SCAN, PBEsol, RPBE and optB86b-vdW put its value against pure Ta from 1.46 to 2.40 eV, a spread of 64% of r²SCAN's value.", "in r²SCAN": {"guest's nearest atoms' distances, Å": {"N": [2.17, 2.21, 2.22, 2.22, 2.22, 2.25]}, "guest's Bader charge, e": 0.82, "guest's Bader volume, Å³": 5.8, "guest's moment, μB": 0.0, "relaxation volume, Å³": 1.7, "those distances in the perfect crystal, Å": {"N": [2.07, 2.14, 2.14, 2.17, 2.2, 2.21]}, "guest's distance from the site, Å": 0.1, "largest move of a host atom, Å": 0.13, "strain energy of the fixed cell, eV": 0.0, "atoms around the guest (x y z from it, Å)": "N 0.73 2.05 0.00; N -2.07 0.80 0.00; N 0.07 -0.14 2.21; N 0.07 -0.14 -2.21; N -0.58 -2.14 0.00; N 2.12 -0.74 0.00; Ta -1.98 0.55 2.10; Ta -1.98 0.55 -2.10; Ta 2.60 1.42 0.00; Ta -1.09 2.77 0.00; Ta -0.71 -2.12 2.06; Ta -0.71 -2.12 -2.06; Ta 2.18 -0.66 2.06; Ta 2.18 -0.66 -2.06; Ta 1.49 -2.83 0.00"}}, "added, as an interstitial": {"solution energy, eV": {"r²SCAN": 0.44, "PBEsol": 0.51, "RPBE": 0.94, "optB86b-vdW": 0.4}, "agreement": "r²SCAN, PBEsol, RPBE and optB86b-vdW put it from 0.40 to 0.94 eV, a spread of 123% of r²SCAN's value.", "in r²SCAN": {"form": "The guest lies off the sites, 2.13 Å from the nearest.", "guest's nearest atoms' distances, Å": {"N": [2.21, 2.21, 2.23, 2.23, 2.23, 2.23]}, "guest's Bader charge, e": 0.82, "guest's Bader volume, Å³": 5.7, "guest's moment, μB": 0.0, "relaxation volume, Å³": 5.4, "atoms around the guest (x y z from it, Å)": "N 0.00 0.00 2.21; N 0.00 0.00 -2.21; N 2.14 -0.65 0.00; N 0.65 2.14 0.00; N -0.65 -2.14 0.00; N -2.14 0.65 0.00; Ta -1.96 0.74 2.21; Ta -0.74 -1.96 -2.21; Ta 0.74 1.96 -2.21; Ta 1.96 -0.74 2.21; Ta 1.96 -0.74 -2.21; Ta 0.74 1.96 2.21; Ta -0.74 -1.96 2.21; Ta -1.96 0.74 -2.21; Ta 2.76 1.52 0.00; Ta 1.52 -2.76 0.00; Ta -1.52 2.76 0.01; Ta -2.76 -1.52 0.00", "strain energy of the fixed cell, eV": 0.02}}}, "compared": {"Ta-rich": {"lowest of these sites": {"r²SCAN": "interstitial", "PBEsol": "interstitial", "RPBE": "interstitial", "optB86b-vdW": "interstitial"}, "each route's highest saddle over the guest on its lowest site, eV": {"as an interstitial": {"r²SCAN": 5.35, "PBEsol": 5.94, "RPBE": 5.22, "optB86b-vdW": 5.64}}}, "N-rich (where Ta vacancies cost nothing)": {"lowest of these sites": {"r²SCAN": "Ta site", "PBEsol": "Ta site", "RPBE": "Ta site", "optB86b-vdW": "Ta site"}, "each route's highest saddle over the guest on its lowest site, eV": {"as an interstitial": {"r²SCAN": 6.29, "PBEsol": 6.89, "RPBE": 6.13, "optB86b-vdW": 6.59}}}}, "notes_on_the_results": {"doubts": ["The route as an interstitial has doubts, which its own record lists."]}, "run_times": ["r²SCAN relaxation of the perfect supercell, in our DFT code (135 atoms): 188 s on 16 vCPUs (AMD EPYC).", "r²SCAN single points at the full cutoff, on the fine mesh with a search for lower electronic states, and on the coarse mesh, in our DFT code, 2 runs (135 atoms): 647 to 1,095 s each on 16 vCPUs (AMD EPYC).", "single points in PBEsol, RPBE, optB86b-vdW, in our DFT code, 2 runs (135 atoms): 196 to 612 s each on 8 vCPUs (AMD EPYC, Intel Xeon).", "relaxations of a reference crystal or molecule in each functional, in our DFT code, 8 runs (1 to 9 atoms): 5 to 170 s each on 8 vCPUs (AMD EPYC).", "a search for single sites' forms with the learned potential PET-MAD-S 1.6, which only proposes structures (135 atoms): 98 s on 4 vCPUs (AMD EPYC).", "r²SCAN relaxations of one site, in our DFT code (135 atoms): 1,213 s on 8 vCPUs (Intel Xeon).", "a search for forms and paths with the learned potential PET-MAD-S 1.6, which only proposes structures, 2 runs (136 atoms): 3,115 to 3,278 s each on 8 vCPUs (AMD EPYC).", "a stretch of the search for the lowest path, which is many r²SCAN relaxations and elastic bands, in our DFT code, 9 runs (136 atoms): 1,506 to 3,136 s each on 16 vCPUs (AMD EPYC, Intel Xeon).", "a search for forms and paths with the learned potential PET-OMat-S 1.0, which only proposes structures (136 atoms): 1,120 s on 8 vCPUs (AMD EPYC).", "a stretch of the search for the lowest path, which is many r²SCAN relaxations and elastic bands, in our DFT code (136 atoms): 88 s on one H100.", "r²SCAN single points at the full cutoff, on the fine mesh with a search for lower electronic states, and on the coarse mesh, in our DFT code, 4 runs (136 atoms): 43 to 84 s each on one H100.", "single points in PBEsol, RPBE, optB86b-vdW, in our DFT code (136 atoms): 35 s on one H100."]}